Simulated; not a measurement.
{"series": "Mo at the Σ3 (112)[1-10] symmetric tilt boundary of fcc metals", "what_changes": "the host", "about": "These values are gathered from the members' own records, and the series may have further members that aren't given here. A pair of members is compared in the methods that have both. The methods disagree on it if two put it in opposite orders, each by more than any stated margin, and it's otherwise too close to tell if one is within that margin. Signs are counted likewise. A percentage is null where the mean size is within the margin. Agreement between methods doesn't show that they're right.", "quantities": [{"quantity": "segregation energy, in eV: the guest's lowest form at the boundary less its lowest in the bulk, so negative where it's bound", "methods_and_checks": ["r²SCAN relaxations, from a learned potential's search, with the other methods as single points on those structures, scaled to their own lattices. They're at 0 K, with one guest in a small periodic cell. In our tests on 14 cases in metals, twice the area moved the lowest segregation energy by 0.04 eV on average (6% of the mean size, and at most 0.20 eV), and the change in the work of separation by 0.05 eV on average (5% of the mean size, and at most 0.39 eV). Harder searches on other potentials found a form over 0.05 eV lower, in the bulk or at the boundary, in none of 40 random cases, and on the faces in 1 of 40. This sort missed its lab check, of segregation energies in metals. Differences between guests' enthalpies in one metal were off by 0.43 eV, or 139% of their measured size. The median of three of our higher-energy boundaries stood for a polycrystal. Ours is the lowest site's energy at 0 K, while a measurement is made hot, and averages over many sites."], "members": [{"member": "Cu", "r²SCAN": -0.22, "PBEsol": -0.22, "RPBE": -0.15}, {"member": "Rh", "r²SCAN": -0.07, "PBEsol": -0.07, "RPBE": -0.06}, {"member": "Ir", "r²SCAN": -0.05, "PBEsol": -0.06, "RPBE": -0.05}], "agreement": {"margin": 0.05, "all methods": {"on_each_member's_sign": {"agree": 2, "disagree": 0, "too_close_to_tell": 1}, "on_each_pair's_order": {"agree": 2, "disagree": 0, "too_close_to_tell": 1}}, "PBEsol against r²SCAN": {"on_each_member's_sign": {"agree": 2, "disagree": 0, "too_close_to_tell": 1}, "on_each_pair's_order": {"agree": 2, "disagree": 0, "too_close_to_tell": 1}, "mean_difference": -0.00333, "mean_absolute_difference_as_percent_of_the_mean_size": 2.9, "mean_absolute_difference_in_changes_between_members_as_percent_of_their_mean_size": 5.9}, "RPBE against r²SCAN": {"on_each_member's_sign": {"agree": 2, "disagree": 0, "too_close_to_tell": 1}, "on_each_pair's_order": {"agree": 2, "disagree": 0, "too_close_to_tell": 1}, "mean_difference": 0.0267, "mean_absolute_difference_as_percent_of_the_mean_size": 23.5, "mean_absolute_difference_in_changes_between_members_as_percent_of_their_mean_size": 41.2}}}, {"quantity": "change in the ideal work of separation, in eV for each guest, when the boundary is parted into two free faces, with the guest in its lowest form on or just under either face", "methods_and_checks": ["r²SCAN relaxations, from a learned potential's search, with the other methods as single points on those structures, scaled to their own lattices. They're at 0 K, with one guest in a small periodic cell. In our tests on 14 cases in metals, twice the area moved the lowest segregation energy by 0.04 eV on average (6% of the mean size, and at most 0.20 eV), and the change in the work of separation by 0.05 eV on average (5% of the mean size, and at most 0.39 eV). Harder searches on other potentials found a form over 0.05 eV lower, in the bulk or at the boundary, in none of 40 random cases, and on the faces in 1 of 40. This sort passed its lab check, of the sign of a guest's effect on cohesion in metals. Most of those measurements are loose, and the size of the change is unchecked."], "members": [{"member": "Cu", "r²SCAN": 0.14, "PBEsol": 0.15, "RPBE": 0.09}, {"member": "Rh", "r²SCAN": -0.13, "PBEsol": -0.14, "RPBE": -0.13}, {"member": "Ir", "r²SCAN": -0.13, "PBEsol": -0.11, "RPBE": -0.12}], "agreement": {"margin": 0.05, "all methods": {"on_each_member's_sign": {"agree": 3, "disagree": 0}, "on_each_pair's_order": {"agree": 2, "disagree": 0, "too_close_to_tell": 1}}, "PBEsol against r²SCAN": {"on_each_member's_sign": {"agree": 3, "disagree": 0}, "on_each_pair's_order": {"agree": 2, "disagree": 0, "too_close_to_tell": 1}, "mean_difference": 0.00667, "mean_absolute_difference_as_percent_of_the_mean_size": 10.0, "mean_absolute_difference_in_changes_between_members_as_percent_of_their_mean_size": 11.1}, "RPBE against r²SCAN": {"on_each_member's_sign": {"agree": 3, "disagree": 0}, "on_each_pair's_order": {"agree": 2, "disagree": 0, "too_close_to_tell": 1}, "mean_difference": -0.0133, "mean_absolute_difference_as_percent_of_the_mean_size": 15.0, "mean_absolute_difference_in_changes_between_members_as_percent_of_their_mean_size": 22.2}}}]}